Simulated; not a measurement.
{"material": "P2₁/c La₂Si₂O₇(011) on Pmc2₁ AlGaN₂(100) [wurtzite (11-20)]", "family": "junctions of semiconductors and insulators", "design": {"substrate": "AlGaN2", "film": "La2Si2O7", "fit": 1}, "method": "One abrupt interface between two stoichiometric slabs in vacuum, at 0 K, with the film strained to the substrate. Indices are on the axes of each space group's standard setting. Each crystal was relaxed beforehand in r²SCAN+rVV10 in VASP. The learned potential PET-MAD ranked its faces and endings, and with D3 chose the arrangement, and but for magnetic metals and some other magnets set the film's thinning and inner displacements and each slab's far face, which DFT holds as they are. r²SCAN+rVV10 in our DFT code (PAW, 480 eV, dipole correction) relaxed up to 6 Å on each side of the interface, and the same atoms of each slab alone, for up to three pairs of endings. The values are those of the pair with the highest work of separation less the cost of its two cuts, which is the potential's less what the bare slabs gain in DFT. Band edges are those of the unstrained bulk crystals in HSE06, plus any spin–orbit shift from r²SCAN in VASP, lined up by the atoms' potentials in each slab's middle, and followed to the interface along any field there.", "check_against_measurements": {"summary": "The valence offsets were compared with published measurements on 103 pairs, whatever face was measured, and the conduction offsets on 40, many of them derived from measured gaps. They were 0.91 and 0.93 eV off (root mean square). Half of the valence offsets were within 0.38 eV, but 19 missed by over 1 eV, and the worst by 3.9 eV. Sorted afterwards, those with a face that is said to be made neutral by a partly filled plane, or with a warning of a field, did no better than predicting no change, and those with a gap of over 6 eV were about 1.2 eV off. The work and the dipole are unchecked. About a fifth of the library was added after this comparison: most of its magnets, ordered alloys and semimetals, every crystal of over 24 atoms, and those with Pr, Nd or a noble gas.", "properties": {"valence offset": {"bar": "missed, with a mean error in a change of 0.92 eV, against a bar of 0.35 and 1.76 for predicting no change", "least_change_taken_as_resolved": "0.95 eV"}, "conduction offset": {"bar": "missed, with a mean error in a change of 0.70 eV, against a bar of 0.35 and 1.42 for predicting no change", "least_change_taken_as_resolved": "0.95 eV"}}}, "warnings": ["Under this face, AlGaN₂'s ordered cell has planes with unlike shares of Ga and Al, where a random alloy's are alike. So its bare levels and the values belong to this ordering and ending, and needn't be the alloy's.", "AlGaN₂ is a small ordered cell, which stands for a crystal whose mixed atoms are usually disordered. Its gap and band edges may differ from a random one's by a few tenths of an eV.", "Only those faces of La₂Si₂O₇ that have small cells were tried, so it may have one of lower energy.", "Nothing tests how far the two crystals would react in time, or whether this interface could be grown. Other faces, endings or oxygen contents can give very different values."], "caution": "Some of these results are doubtful; see the notes after them.", "substrate": {"formula": "AlGaN2", "space_group": "Pmc2_1", "lattice_lengths_A": [3.141, 5.435, 5.088], "face": "(100)", "cells_in_the_ending": 1, "outer_planes_before_relaxing": "Al₂N₂, Ga₂N₂ at 1.6 Å", "on_the_relaxed_bare_face": "each element's outermost atom lies at a depth of 0.0 Å for N, 0.2 Å for Al and 1.5 Å for Ga", "hse06_gap_eV": 4.39, "r2scan_rvv10_gap_without_spin_orbit_coupling_eV": 3.55, "spin_orbit_coupling_included": true, "bare_ionisation_energy_eV": 6.69, "bare_electron_affinity_eV": 2.3}, "film": {"formula": "La2Si2O7", "space_group": "P2_1/c", "lattice_lengths_A": [5.424, 8.746, 14.177], "face": "(011)", "cells_in_the_ending": 1, "outer_planes_before_relaxing": "La, La at 0.4 Å, O₂ at 0.9 Å, O₃ at 1.4 Å (the cut goes through a plane of La₂O, and leaves it partly filled, with La)", "on_the_relaxed_bare_face": "each element's outermost atom lies at a depth of 0.0 Å for La, 0.1 Å for O and 1.2 Å for Si", "note": "The lattice lengths are the unstrained crystal's, and the bare levels the strained film's.", "hse06_gap_eV": 6.95, "r2scan_rvv10_gap_without_spin_orbit_coupling_eV": 5.57, "spin_orbit_coupling_included": true, "bare_ionisation_energy_eV": 5.02, "bare_electron_affinity_eV": -1.92}, "fit": "1 cell of La₂Si₂O₇(011) on 3 of AlGaN₂(100), with [100] along [010], in 83.0 Å² and 276 atoms; the film is strained by +0.2% and −3.3% in the plane and +1.5% along its normal", "values": {"valence_offset_eV": -1.6, "conduction_offset_eV": 0.96, "work_of_separation_J_per_m2": 1.51, "shortest_distance_across_A": 1.88, "interface_dipole_eV": -3.26, "alignment": "straddling (type I), with the lower conduction edge in AlGaN₂ and the higher valence edge in AlGaN₂"}, "standard_errors": {}, "definitions": {"valence_offset_eV": "The film's valence edge less the substrate's.", "conduction_offset_eV": "The film's conduction edge less the substrate's.", "work_of_separation_J_per_m2": "The energy to part the interface into two relaxed slabs, with the film still strained.", "shortest_distance_across_A": "The shortest distance between an atom of the substrate and one of the film.", "interface_dipole_eV": "How far joining raises the film's levels against the substrate's, from where a common vacuum level puts them."}, "search": ["the learned potential PET-MAD, with D3's dispersion, relaxed 32 placings of 2 pairs of endings, and has a work of separation of 1.59 J/m² for this one", "AlGaN₂ ends, before relaxing and in one cell of its face, in Al₂N₂, Ga₂N₂ at 1.6 Å", "La₂Si₂O₇ ends, before relaxing and in one cell of its face, in La, La at 0.4 Å, O₂ at 0.9 Å, O₃ at 1.4 Å (the cut goes through a plane of La₂O, and leaves it partly filled, with La)", "AlGaN₂'s indices are on its ordered cell's axes, and its (100) is the (11-20) face of its parent wurtzite"], "other_endings": ["in the same DFT with AlGaN₂ ending in Ga₂N₂, Al₂N₂ at 1.6 Å, which ranks 0.33 J/m² behind: valence offset −1.06 eV, conduction offset +1.50 eV, dipole −3.00 eV and work of separation 1.18 J/m², with a bare ionisation energy of 6.97 eV for AlGaN₂ and O–Ga nearest across (its joined cell's furthest atom, of O, moved 1.11 Å; less sure, for states deep in a bare slab's gap)"], "bonding": "shortest distance across 1.88 Å (O–Al, the film's atom first); contacts within 1.17 times their covalent radii and 0.7 Å of both atoms' shortest: O–Al 6.0 per nm² at 1.88–1.97 Å, La–N 6.0 per nm² at 2.33–3.03 Å, La–Ga 1.2 per nm² at 3.13 Å", "structure": {"cell_A": [[0.0, 5.435, 0.0], [-15.263, 0.0, 0.0], [0.0, 0.0, 53.76]], "symbols": "Ga Ga N N Al Al N N Ga Ga N N Al Al N N Ga Ga N N Al Al N N Ga Ga N N Al Al N N Ga Ga N N Al Al N N Ga Ga N N Al Al N N Ga Ga N N Al Al N N Ga Ga N N Al Al N N Ga Ga N N Al Al N N Ga Ga N N Al Al N N Ga Ga N N Al Al N N Ga Ga N N Al Al N N Ga Ga N N Al Al N N Ga Ga N N Al Al N N Ga Ga N N Al Al N N Ga Ga N N Al Al N N Ga Ga N N Al Al N N Ga Ga N N Al Al N N La La O O O O O La O Si O O Si O Si Si O O O La O O O O La O O O Si Si O Si O O Si O La O O O O O La La La La O O O O O La O Si O O Si O Si Si O O O La O O O O La O O O Si Si O Si O O Si O La O O O O O La La La La O O O O O La O Si O O Si O Si Si O O O La O O O O La O O O Si Si O Si O O Si O La O O O O O La La", "substrate_atoms": 144, "positions_from_the_learned_potential_A": [[-5.21, 4.7, 7.11], [-7.75, 0.74, 7.11], [-7.02, 4.48, 6.93], [-9.56, 0.95, 6.93], [-7.63, 3.6, 8.44], [-5.08, 1.84, 8.44], [-9.52, 3.59, 8.46], [-6.97, 1.85, 8.46], [-5.09, 4.53, 10.06], [-7.63, 0.91, 10.06], [-7.05, 4.48, 10.04], [-9.6, 0.95, 10.04], [-7.63, 3.62, 11.61], [-5.09, 1.82, 11.61], [-9.53, 3.58, 11.61], [-6.98, 1.85, 11.61], [-5.09, 4.52, 13.18], [-7.63, 0.92, 13.18], [-7.05, 4.49, 13.18], [-9.6, 0.94, 13.18], [-7.63, 3.62, 14.75], [-5.09, 1.82, 14.75], [-9.52, 3.58, 14.75], [-6.98, 1.85, 14.75], [-5.09, 4.52, 16.32], [-7.63, 0.92, 16.32], [-7.05, 4.49, 16.32], [-9.6, 0.94, 16.32], [-7.63, 3.62, 17.89], [-5.09, 1.82, 17.89], [-9.52, 3.58, 17.89], [-6.98, 1.85, 17.89], [-5.11, 4.53, 19.45], [-7.64, 0.92, 19.47], [-7.06, 4.5, 19.47], [-9.6, 0.94, 19.49], [-7.65, 3.63, 21.06], [-5.11, 1.86, 21.03], [-9.54, 3.59, 21.08], [-6.99, 1.86, 21.04], [-5.1, 4.62, 22.59], [-7.71, 0.92, 22.62], [-7.05, 4.52, 22.63], [-9.66, 0.93, 22.7], [-7.71, 3.59, 24.16], [-5.3, 2.21, 23.97], [-9.52, 3.57, 24.25], [-7.07, 1.87, 24.11], [-0.12, 4.7, 7.11], [-2.66, 0.74, 7.11], [-1.93, 4.48, 6.93], [-4.47, 0.95, 6.93], [-2.54, 3.6, 8.44], [-15.26, 1.84, 8.44], [-4.43, 3.59, 8.46], [-1.88, 1.85, 8.46], [-0.0, 4.53, 10.06], [-2.55, 0.91, 10.06], [-1.97, 4.48, 10.04], [-4.51, 0.95, 10.04], [-2.55, 3.62, 11.61], [-0.0, 1.82, 11.61], [-4.44, 3.58, 11.61], [-1.89, 1.85, 11.61], [-0.0, 4.52, 13.18], [-2.55, 0.92, 13.18], [-1.96, 4.49, 13.18], [-4.51, 0.94, 13.18], [-2.54, 3.62, 14.75], [-0.0, 1.82, 14.75], [-4.43, 3.58, 14.75], [-1.89, 1.85, 14.75], [-0.0, 4.52, 16.32], [-2.55, 0.92, 16.32], [-1.96, 4.49, 16.32], [-4.51, 0.94, 16.32], [-2.54, 3.62, 17.89], [-0.0, 1.82, 17.89], [-4.43, 3.58, 17.89], [-1.89, 1.85, 17.89], [-15.26, 4.52, 19.44], [-2.55, 0.9, 19.43], [-1.96, 4.5, 19.45], [-4.51, 0.95, 19.48], [-2.55, 3.61, 21.0], [-15.24, 1.81, 20.96], [-4.45, 3.63, 21.02], [-1.88, 1.85, 20.99], [-15.23, 4.51, 22.57], [-2.52, 0.87, 22.48], [-1.92, 4.47, 22.58], [-4.48, 1.04, 22.68], [-2.45, 3.42, 24.05], [-0.07, 1.94, 23.87], [-4.27, 3.73, 24.06], [-1.84, 1.69, 24.1], [-10.3, 4.7, 7.11], [-12.84, 0.74, 7.11], [-12.1, 4.48, 6.93], [-14.65, 0.95, 6.93], [-12.72, 3.6, 8.44], [-10.17, 1.84, 8.44], [-14.61, 3.59, 8.46], [-12.06, 1.85, 8.46], [-10.18, 4.53, 10.06], [-12.72, 0.91, 10.06], [-12.14, 4.48, 10.04], [-14.68, 0.95, 10.04], [-12.72, 3.62, 11.61], [-10.18, 1.82, 11.61], [-14.61, 3.58, 11.61], [-12.07, 1.85, 11.61], [-10.18, 4.52, 13.18], [-12.72, 0.92, 13.18], [-12.14, 4.49, 13.18], [-14.68, 0.94, 13.18], [-12.72, 3.62, 14.75], [-10.18, 1.82, 14.75], [-14.61, 3.58, 14.75], [-12.06, 1.85, 14.75], [-10.18, 4.52, 16.32], [-12.72, 0.92, 16.32], [-12.14, 4.49, 16.32], [-14.68, 0.94, 16.32], [-12.72, 3.62, 17.89], [-10.18, 1.82, 17.89], [-14.61, 3.58, 17.89], [-12.06, 1.85, 17.89], [-10.16, 4.51, 19.49], [-12.7, 0.9, 19.45], [-12.13, 4.48, 19.47], [-14.66, 0.93, 19.43], [-12.7, 3.6, 21.04], [-10.18, 1.81, 21.08], [-14.6, 3.57, 20.99], [-12.07, 1.83, 21.02], [-10.17, 4.48, 22.74], [-12.7, 0.86, 22.57], [-12.15, 4.45, 22.66], [-14.66, 0.9, 22.53], [-12.83, 3.48, 24.12], [-10.26, 1.89, 24.26], [-14.64, 3.55, 24.07], [-12.15, 1.77, 24.14], [-11.26, 3.76, 46.83], [-1.67, 3.98, 46.71], [-9.62, 2.2, 46.62], [-9.36, 4.97, 46.31], [-2.11, 0.81, 46.43], [-3.57, 3.56, 45.92], [-12.4, 0.09, 46.13], [-7.42, 3.56, 45.56], [-0.39, 2.51, 45.38], [-9.39, 0.99, 45.56], [-12.45, 2.62, 45.26], [-0.17, 5.18, 45.29], [-1.11, 1.07, 45.18], [-5.59, 4.93, 44.86], [-12.17, 1.06, 44.84], [-4.56, 3.69, 44.67], [-8.0, 1.32, 44.84], [-5.56, 2.41, 44.55], [-10.58, 0.96, 44.45], [-14.18, 3.78, 43.89], [-1.72, 1.03, 43.64], [-13.03, 0.6, 43.57], [-7.8, 4.11, 43.46], [-3.66, 3.8, 43.31], [-6.52, 0.92, 42.97], [-10.09, 3.57, 42.4], [-15.09, 2.3, 42.23], [-12.71, 3.38, 42.04], [-0.88, 1.07, 42.24], [-8.51, 3.75, 42.06], [-0.02, 5.14, 41.97], [-4.18, 3.75, 41.79], [-5.21, 4.98, 41.45], [-7.94, 2.4, 41.37], [-11.29, 3.57, 41.34], [-4.99, 2.39, 41.37], [-13.14, 0.96, 41.24], [-8.19, 4.99, 41.06], [-1.71, 1.39, 40.89], [-2.97, 4.04, 40.79], [-11.31, 4.91, 40.42], [-11.21, 2.34, 40.25], [-0.77, 3.64, 40.07], [-3.66, 0.89, 39.88], [-6.5, 3.7, 39.64], [-9.39, 0.94, 39.44], [-14.2, 2.23, 39.27], [-14.1, 5.1, 39.09], [-7.19, 0.53, 38.72], [-8.44, 3.19, 38.62], [-1.96, 5.03, 38.46], [-12.27, 3.62, 38.28], [-5.16, 2.19, 38.15], [-14.13, 1.01, 38.17], [-2.22, 2.18, 38.15], [-4.94, 5.04, 38.06], [-5.97, 0.83, 37.72], [-10.16, 4.89, 37.6], [-1.66, 0.82, 37.44], [-9.3, 3.54, 37.31], [-12.76, 1.29, 37.39], [-10.33, 2.3, 37.21], [-0.08, 1.0, 37.11], [-3.53, 3.65, 36.63], [-6.43, 0.83, 36.17], [-2.45, 0.44, 36.09], [-12.39, 4.11, 36.04], [-8.41, 3.72, 35.96], [-11.31, 0.9, 35.5], [-14.76, 3.56, 35.02], [-4.51, 2.26, 34.92], [-2.08, 3.27, 34.73], [-5.54, 1.01, 34.81], [-13.18, 3.73, 34.69], [-4.68, 5.09, 34.52], [-8.87, 3.72, 34.41], [-9.9, 4.95, 34.07], [-12.63, 2.37, 33.98], [-0.71, 3.54, 33.95], [-9.68, 2.37, 33.98], [-2.57, 0.93, 33.85], [-12.88, 4.96, 33.67], [-6.4, 1.36, 33.51], [-7.66, 4.01, 33.4], [-0.74, 4.88, 33.03], [-0.63, 2.31, 32.86], [-5.45, 3.61, 32.68], [-8.35, 0.86, 32.49], [-11.18, 3.67, 32.25], [-14.07, 0.91, 32.06], [-3.63, 2.21, 31.89], [-3.53, 5.07, 31.7], [-11.87, 0.5, 31.33], [-13.13, 3.16, 31.23], [-6.65, 5.0, 31.07], [-1.69, 3.59, 30.89], [-9.85, 2.16, 30.77], [-3.52, 0.98, 30.83], [-6.87, 2.05, 30.73], [-9.65, 5.03, 30.66], [-10.66, 0.82, 30.3], [-14.83, 4.87, 30.18], [-6.26, 0.73, 29.99], [-13.96, 3.51, 29.91], [-2.05, 1.14, 30.23], [-15.03, 2.3, 29.9], [-4.66, 0.99, 29.73], [-8.11, 3.63, 29.31], [-11.18, 0.82, 28.7], [-6.77, 0.13, 28.61], [-1.93, 4.02, 28.49], [-13.15, 3.57, 28.49], [-0.71, 0.83, 28.31], [-4.18, 4.06, 27.1], [-8.92, 1.94, 27.99], [-6.39, 2.75, 27.84], [-9.93, 0.78, 27.6], [-2.64, 3.39, 27.19], [-9.2, 4.82, 27.53], [-13.86, 3.64, 26.98], [-14.65, 5.02, 26.92], [-2.61, 1.79, 27.2], [-5.56, 3.31, 26.62], [-14.59, 2.23, 26.77], [-7.36, 0.89, 26.5], [-2.02, 3.99, 25.78], [-10.33, 1.15, 26.03], [-12.59, 3.84, 25.94], [-6.57, 4.18, 25.65], [-5.12, 1.91, 25.83], [-12.68, 0.88, 26.22], [-3.41, 0.42, 25.41]], "relaxed_positions_A": [[-5.21, 4.7, 7.11], [-7.75, 0.74, 7.11], [-7.02, 4.48, 6.93], [-9.56, 0.95, 6.93], [-7.63, 3.6, 8.44], [-5.08, 1.84, 8.44], [-9.52, 3.59, 8.46], [-6.97, 1.85, 8.46], [-5.09, 4.53, 10.06], [-7.63, 0.91, 10.06], [-7.05, 4.48, 10.04], [-9.6, 0.95, 10.04], [-7.63, 3.62, 11.61], [-5.09, 1.82, 11.61], [-9.53, 3.58, 11.61], [-6.98, 1.85, 11.61], [-5.09, 4.52, 13.18], [-7.63, 0.92, 13.18], [-7.05, 4.49, 13.18], [-9.6, 0.94, 13.18], [-7.63, 3.62, 14.75], [-5.09, 1.82, 14.75], [-9.52, 3.58, 14.75], [-6.98, 1.85, 14.75], [-5.09, 4.52, 16.32], [-7.63, 0.92, 16.32], [-7.05, 4.49, 16.32], [-9.6, 0.94, 16.32], [-7.63, 3.62, 17.89], [-5.09, 1.82, 17.89], [-9.52, 3.58, 17.89], [-6.98, 1.85, 17.89], [-5.11, 4.53, 19.45], [-7.65, 0.92, 19.47], [-7.06, 4.5, 19.47], [-9.6, 0.95, 19.49], [-7.65, 3.63, 21.07], [-5.11, 1.86, 21.03], [-9.54, 3.59, 21.08], [-6.99, 1.86, 21.05], [-5.1, 4.62, 22.6], [-7.71, 0.93, 22.64], [-7.05, 4.52, 22.64], [-9.66, 0.94, 22.71], [-7.7, 3.6, 24.18], [-5.29, 2.21, 23.98], [-9.51, 3.57, 24.26], [-7.06, 1.88, 24.12], [-0.12, 4.7, 7.11], [-2.66, 0.74, 7.11], [-1.93, 4.48, 6.93], [-4.47, 0.95, 6.93], [-2.54, 3.6, 8.44], [-15.26, 1.84, 8.44], [-4.43, 3.59, 8.46], [-1.88, 1.85, 8.46], [-0.0, 4.53, 10.06], [-2.55, 0.91, 10.06], [-1.97, 4.48, 10.04], [-4.51, 0.95, 10.04], [-2.55, 3.62, 11.61], [-0.0, 1.82, 11.61], [-4.44, 3.58, 11.61], [-1.89, 1.85, 11.61], [-0.0, 4.52, 13.18], [-2.55, 0.92, 13.18], [-1.96, 4.49, 13.18], [-4.51, 0.94, 13.18], [-2.54, 3.62, 14.75], [-0.0, 1.82, 14.75], [-4.43, 3.58, 14.75], [-1.89, 1.85, 14.75], [-0.0, 4.52, 16.32], [-2.55, 0.92, 16.32], [-1.96, 4.49, 16.32], [-4.51, 0.94, 16.32], [-2.54, 3.62, 17.89], [-0.0, 1.82, 17.89], [-4.43, 3.58, 17.89], [-1.89, 1.85, 17.89], [-15.26, 4.52, 19.45], [-2.56, 0.9, 19.43], [-1.96, 4.5, 19.46], [-4.51, 0.95, 19.48], [-2.55, 3.61, 21.01], [-15.24, 1.81, 20.97], [-4.45, 3.63, 21.03], [-1.88, 1.85, 20.99], [-15.24, 4.5, 22.57], [-2.52, 0.87, 22.5], [-1.93, 4.46, 22.58], [-4.49, 1.04, 22.69], [-2.45, 3.42, 24.06], [-0.08, 1.94, 23.9], [-4.27, 3.74, 24.07], [-1.85, 1.69, 24.11], [-10.3, 4.7, 7.11], [-12.84, 0.74, 7.11], [-12.1, 4.48, 6.93], [-14.65, 0.95, 6.93], [-12.72, 3.6, 8.44], [-10.17, 1.84, 8.44], [-14.61, 3.59, 8.46], [-12.06, 1.85, 8.46], [-10.18, 4.53, 10.06], [-12.72, 0.91, 10.06], [-12.14, 4.48, 10.04], [-14.68, 0.95, 10.04], [-12.72, 3.62, 11.61], [-10.18, 1.82, 11.61], [-14.61, 3.58, 11.61], [-12.07, 1.85, 11.61], [-10.18, 4.52, 13.18], [-12.72, 0.92, 13.18], [-12.14, 4.49, 13.18], [-14.68, 0.94, 13.18], [-12.72, 3.62, 14.75], [-10.18, 1.82, 14.75], [-14.61, 3.58, 14.75], [-12.06, 1.85, 14.75], [-10.18, 4.52, 16.32], [-12.72, 0.92, 16.32], [-12.14, 4.49, 16.32], [-14.68, 0.94, 16.32], [-12.72, 3.62, 17.89], [-10.18, 1.82, 17.89], [-14.61, 3.58, 17.89], [-12.06, 1.85, 17.89], [-10.17, 4.51, 19.49], [-12.7, 0.9, 19.46], [-12.13, 4.48, 19.47], [-14.67, 0.92, 19.43], [-12.7, 3.59, 21.05], [-10.18, 1.81, 21.09], [-14.6, 3.57, 20.98], [-12.07, 1.82, 21.03], [-10.18, 4.49, 22.74], [-12.7, 0.85, 22.58], [-12.15, 4.44, 22.66], [-14.66, 0.9, 22.54], [-12.83, 3.47, 24.14], [-10.26, 1.9, 24.29], [-14.64, 3.55, 24.08], [-12.14, 1.76, 24.16], [-11.24, 3.76, 46.86], [-1.65, 3.98, 46.74], [-9.6, 2.2, 46.66], [-9.34, 4.98, 46.34], [-2.09, 0.82, 46.46], [-3.55, 3.56, 45.95], [-12.38, 0.09, 46.16], [-7.4, 3.56, 45.6], [-0.37, 2.51, 45.41], [-9.37, 0.99, 45.59], [-12.43, 2.63, 45.3], [-0.15, 5.19, 45.32], [-1.09, 1.08, 45.21], [-5.57, 4.93, 44.89], [-12.15, 1.07, 44.88], [-4.55, 3.69, 44.7], [-7.98, 1.32, 44.87], [-5.54, 2.42, 44.58], [-10.57, 0.97, 44.48], [-14.16, 3.79, 43.92], [-1.71, 1.04, 43.67], [-13.01, 0.6, 43.61], [-7.78, 4.12, 43.49], [-3.64, 3.81, 43.35], [-6.5, 0.92, 43.01], [-10.07, 3.57, 42.43], [-15.07, 2.31, 42.27], [-12.69, 3.39, 42.07], [-0.87, 1.08, 42.28], [-8.49, 3.76, 42.1], [-0.0, 5.15, 42.01], [-4.17, 3.75, 41.83], [-5.2, 4.98, 41.49], [-7.92, 2.41, 41.4], [-11.27, 3.57, 41.37], [-4.97, 2.4, 41.4], [-13.13, 0.96, 41.28], [-8.18, 4.99, 41.1], [-1.7, 1.39, 40.93], [-2.95, 4.05, 40.83], [-11.29, 4.92, 40.46], [-11.19, 2.35, 40.28], [-0.75, 3.65, 40.11], [-3.64, 0.89, 39.91], [-6.48, 3.7, 39.68], [-9.37, 0.94, 39.48], [-14.19, 2.24, 39.31], [-14.08, 5.1, 39.12], [-7.17, 0.53, 38.76], [-8.42, 3.19, 38.66], [-1.94, 5.03, 38.49], [-12.25, 3.62, 38.31], [-5.14, 2.19, 38.19], [-14.11, 1.02, 38.21], [-2.2, 2.18, 38.18], [-4.92, 5.04, 38.1], [-5.95, 0.84, 37.76], [-10.14, 4.9, 37.64], [-1.64, 0.83, 37.48], [-9.28, 3.55, 37.35], [-12.74, 1.29, 37.42], [-10.31, 2.3, 37.24], [-0.06, 1.01, 37.15], [-3.52, 3.66, 36.66], [-6.41, 0.84, 36.2], [-2.43, 0.45, 36.13], [-12.38, 4.11, 36.07], [-8.39, 3.72, 36.0], [-11.29, 0.91, 35.53], [-14.75, 3.56, 35.05], [-4.5, 2.26, 34.96], [-2.07, 3.27, 34.77], [-5.52, 1.01, 34.85], [-13.16, 3.73, 34.72], [-4.66, 5.1, 34.56], [-8.86, 3.72, 34.44], [-9.88, 4.95, 34.1], [-12.61, 2.38, 34.02], [-0.69, 3.55, 33.99], [-9.66, 2.37, 34.01], [-2.55, 0.94, 33.89], [-12.86, 4.97, 33.71], [-6.38, 1.37, 33.54], [-7.64, 4.02, 33.44], [-0.72, 4.89, 33.07], [-0.62, 2.32, 32.89], [-5.43, 3.62, 32.72], [-8.33, 0.86, 32.52], [-11.17, 3.67, 32.29], [-14.06, 0.92, 32.09], [-3.61, 2.21, 31.92], [-3.51, 5.07, 31.74], [-11.85, 0.51, 31.37], [-13.11, 3.16, 31.27], [-6.63, 5.0, 31.1], [-1.68, 3.59, 30.92], [-9.83, 2.16, 30.8], [-3.5, 0.98, 30.86], [-6.85, 2.06, 30.76], [-9.63, 5.03, 30.7], [-10.65, 0.82, 30.34], [-14.81, 4.87, 30.2], [-6.24, 0.74, 30.02], [-13.94, 3.51, 29.94], [-2.03, 1.16, 30.26], [-15.01, 2.3, 29.93], [-4.64, 1.0, 29.75], [-8.1, 3.63, 29.36], [-11.16, 0.82, 28.73], [-6.76, 0.13, 28.64], [-1.9, 4.01, 28.51], [-13.11, 3.56, 28.53], [-0.69, 0.83, 28.34], [-4.16, 4.04, 27.13], [-8.92, 1.95, 28.02], [-6.39, 2.75, 27.86], [-9.92, 0.79, 27.62], [-2.61, 3.39, 27.21], [-9.18, 4.83, 27.55], [-13.82, 3.63, 27.02], [-14.61, 5.01, 26.95], [-2.59, 1.78, 27.2], [-5.56, 3.31, 26.65], [-14.55, 2.22, 26.81], [-7.35, 0.89, 26.54], [-2.01, 3.99, 25.8], [-10.31, 1.15, 26.05], [-12.57, 3.83, 25.96], [-6.55, 4.2, 25.66], [-5.11, 1.92, 25.84], [-12.66, 0.87, 26.25], [-3.42, 0.4, 25.45]], "largest_force_eV_per_A": 0.061}, "notes_on_the_results": {"warnings": ["Alone, the slab of La₂Si₂O₇ has states deep in its gap, as a face that isn't fully reconstructed does. Its bare levels, the dipole and the work may therefore be far from a real surface's, and so may the line-up where the crystals hardly bond.", "The joined cell has rearranged, moving an atom of O in La₂Si₂O₇ by 1.3 Å, and another search could end elsewhere."]}, "run_times": ["structure search with the learned potential PET-MAD and D3 (276 atoms): 991 s on 16 vCPUs (AMD EPYC).", "r²SCAN+rVV10 potentials and edges of a bulk crystal in our DFT code, 2 runs (8 to 44 atoms): 5 to 11 s each on 16 vCPUs (AMD EPYC).", "HSE06 band edges of a bulk crystal in our DFT code (8 atoms): 7 s on 16 vCPUs (AMD EPYC).", "HSE06 band edges of a bulk crystal in our DFT code (44 atoms): 19 s on 60 vCPUs (AMD EPYC).", "r²SCAN+rVV10 relaxation of a slab in our DFT code, 5 runs (132 to 276 atoms): 117 to 2,869 s each on 16 vCPUs (AMD EPYC, Intel Xeon).", "r²SCAN+rVV10 single point of a slab in our DFT code, 5 runs (132 to 276 atoms): 48 to 332 s each on 16 vCPUs (AMD EPYC)."]}